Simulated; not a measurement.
{"material": "P3₁21 GeO₂(10-10) on I4/mmm Rb₂HgO₂(110)", "family": "junctions of semiconductors and insulators", "design": {"substrate": "Rb2HgO2", "film": "GeO2 P3_121", "fit": 1}, "method": "One abrupt interface between two stoichiometric slabs in vacuum, at 0 K, with the film strained to the substrate. Indices are on the axes of each space group's standard setting. Each crystal was relaxed beforehand in r²SCAN+rVV10 in VASP. The learned potential PET-MAD ranked its faces and endings, and with D3 chose the arrangement, and but for magnetic metals and some other magnets set the film's thinning and inner displacements and each slab's far face, which DFT holds as they are. r²SCAN+rVV10 in our DFT code (PAW, 480 eV, dipole correction) relaxed up to 6 Å on each side of the interface, and the same atoms of each slab alone, for up to three pairs of endings. The values are those of the pair with the highest work of separation less the cost of its two cuts, which is the potential's less what the bare slabs gain in DFT. That pair's bare film is then compared, by its shape, with a table, made once beforehand, of the substrates that this library's calculations relaxed for the same cut of its face. Here the most like of them lies clearly above the lowest in a cell that tiles this one, of those with no more paired anions. So the film is also started from that lowest slab, strained to fit, and relaxed and run in the same way as the search's. It ends 0.89 J/m² lower, so the work of separation, the film's bare levels and the dipole are that film's. The field that carries the film's band edges to the interface in the joined cell is still fitted with the search's own film. Band edges are those of the unstrained bulk crystals in HSE06, plus any spin–orbit shift, lined up by the atoms' potentials in each slab's middle, and followed to the interface along any field there. The spin–orbit shifts of Rb₂HgO₂ and GeO₂ are from r²SCAN in VASP.", "check_against_measurements": {"summary": "The valence offsets were compared with published measurements on 103 pairs, whatever face was measured, and the conduction offsets on 40, many of them derived from measured gaps. They were 0.91 and 0.93 eV off (root mean square). Half of the valence offsets were within 0.38 eV, but 19 missed by over 1 eV, and the worst by 3.9 eV. Sorted afterwards, those with a face that is said to be made neutral by a partly filled plane, or with a warning of a field, did no better than predicting no change, and those with a gap of over 6 eV were about 1.2 eV off. The work and the dipole are unchecked. About a fifth of the library was added after this comparison: most of its magnets, ordered alloys and semimetals, every crystal of over 24 atoms, and those with Pr, Nd or a noble gas.", "properties": {"valence offset": {"bar": "missed, with a mean error in a change of 0.92 eV, against a bar of 0.35 and 1.76 for predicting no change", "least_change_taken_as_resolved": "0.95 eV"}, "conduction offset": {"bar": "missed, with a mean error in a change of 0.70 eV, against a bar of 0.35 and 1.42 for predicting no change", "least_change_taken_as_resolved": "0.95 eV"}}}, "known_limit": "Our DFT code often warns that a k-mesh, which is shifted off Γ, lacks the crystal's symmetry. For 107 bulk crystals with that warning, the HSE06 gaps were within 0.1 eV of VASP's. Its effect on the slabs is untested.", "warnings": ["Nothing tests how far the two crystals would react in time, or whether this interface could be grown. Other faces, endings or oxygen contents can give very different values."], "caution": "Some of these results are doubtful; see the notes after them.", "substrate": {"formula": "Rb2HgO2", "space_group": "I4/mmm", "lattice_lengths_A": [4.087, 4.087, 14.263], "face": "(110)", "cells_in_the_ending": 1, "outer_planes_before_relaxing": "Rb₂HgO₂, Rb₂HgO₂ at 2.9 Å", "on_the_relaxed_bare_face": "each element's outermost atom lies at a depth of 0.0 Å for Rb, 0.1 Å for Hg and 0.1 Å for O", "hse06_gap_eV": 3.38, "r2scan_rvv10_gap_without_spin_orbit_coupling_eV": 2.46, "spin_orbit_coupling_included": true, "bare_ionisation_energy_eV": 4.93, "bare_electron_affinity_eV": 1.55}, "film": {"formula": "GeO2", "space_group": "P3_121", "lattice_lengths_A": [4.927, 4.927, 5.651], "face": "(10-10)", "cells_in_the_ending": 1, "outer_planes_before_relaxing": "O, GeO at 0.5 Å, GeO at 1.2 Å, O at 1.6 Å", "on_the_relaxed_bare_face": "each element's outermost atom lies at a depth of 0.0 Å for O and 0.8 Å for Ge", "note": "The lattice lengths are the unstrained crystal's, and the bare levels the strained film's.", "hse06_gap_eV": 5.43, "r2scan_rvv10_gap_without_spin_orbit_coupling_eV": 4.14, "spin_orbit_coupling_included": true, "bare_ionisation_energy_eV": 9.87, "bare_electron_affinity_eV": 4.44}, "fit": "3 cells of GeO₂(10-10) on 2 of Rb₂HgO₂(110), with [0001] along [1-10], in 82.4 Å² and 205 atoms; the film is strained by +2.3% and −3.5% in the plane and +0.6% along its normal", "values": {"valence_offset_eV": -1.66, "conduction_offset_eV": 0.38, "work_of_separation_J_per_m2": 1.34, "shortest_distance_across_A": 1.72, "interface_dipole_eV": 3.28, "alignment": "straddling (type I), with the lower conduction edge in Rb₂HgO₂ and the higher valence edge in Rb₂HgO₂"}, "standard_errors": {}, "definitions": {"valence_offset_eV": "The film's valence edge less the substrate's.", "conduction_offset_eV": "The film's conduction edge less the substrate's.", "work_of_separation_J_per_m2": "The energy to part the interface into two relaxed slabs, with the film still strained.", "shortest_distance_across_A": "The shortest distance between an atom of the substrate and one of the film.", "interface_dipole_eV": "How far joining raises the film's levels against the substrate's, from where a common vacuum level puts them."}, "search": ["the learned potential PET-MAD, with D3's dispersion, relaxed 32 placings of 2 pairs of endings, and has a work of separation of 2.18 J/m² for this one, against its own bare slabs", "Rb₂HgO₂ ends, before relaxing and in one cell of its face, in Rb₂HgO₂, Rb₂HgO₂ at 2.9 Å", "GeO₂ ends, before relaxing and in one cell of its face, in O, GeO at 0.5 Å, GeO at 1.2 Å, O at 1.6 Å", "GeO₂ is chiral, and the search may have laid it in either hand"], "other_endings": ["with GeO₂ ending in O, Ge at 0.4 Å, O at 0.7 Å, O at 1.7 Å, the search's own cells rank 1.34 J/m² behind in the same DFT, and that pair was taken no further"], "bonding": "shortest distance across 1.72 Å (Ge–O, the film's atom first); contacts within 1.17 times their covalent radii and 0.7 Å of both atoms' shortest: Ge–O 3.6 per nm² at 1.72–1.80 Å, O–Rb 12.1 per nm² at 2.67–3.15 Å, Ge–Rb 2.4 per nm² at 3.49–3.50 Å", "structure": {"cell_A": [[5.78, 0.0, 0.0], [0.0, 14.263, 0.0], [0.0, 0.0, 53.76]], "symbols": "Rb Rb Hg O O Rb Rb Hg O O Rb Rb Hg O O Rb Rb Hg O O Rb Rb Hg O O Rb Rb Hg O O Rb Rb Hg O O Rb Rb Hg O O Rb Rb Hg O O Rb Rb Hg O O Rb Rb Hg O O Rb Rb Hg O O Rb Rb Hg O O Rb Rb Hg O O O Ge O O O Ge Ge O O O Ge O O O Ge Ge O O O Ge O O O Ge Ge O O O Ge O O O Ge Ge O O O Ge O O O Ge Ge O O O Ge O O O Ge Ge O O O Ge O O O Ge Ge O O O Ge O O O Ge Ge O O O Ge O O O Ge Ge O O O Ge O O O Ge Ge O O O Ge O O O Ge Ge O O O Ge O O O Ge Ge O O O Ge O O O Ge Ge O O O Ge O O O Ge Ge O O O Ge O O O Ge Ge O O", "substrate_atoms": 70, "positions_from_the_learned_potential_A": [[5.78, 4.7, 6.86], [2.89, 2.43, 6.85], [5.78, 14.26, 6.92], [5.77, 1.97, 6.93], [2.89, 5.16, 6.93], [2.89, 4.74, 9.79], [5.78, 2.4, 9.79], [2.89, 0.0, 9.72], [2.88, 1.97, 9.71], [5.78, 5.16, 9.72], [0.0, 4.74, 12.66], [2.89, 2.39, 12.66], [0.0, 0.0, 12.66], [5.78, 1.98, 12.66], [2.89, 5.15, 12.66], [2.89, 4.74, 15.55], [0.0, 2.39, 15.55], [2.89, 0.0, 15.55], [2.89, 1.98, 15.55], [0.0, 5.15, 15.55], [0.0, 4.74, 18.44], [2.89, 2.39, 18.44], [0.0, 0.0, 18.44], [5.78, 1.98, 18.44], [2.89, 5.15, 18.44], [2.88, 4.68, 21.28], [5.74, 2.18, 21.34], [2.86, 14.24, 21.26], [2.9, 1.98, 21.21], [5.78, 5.14, 21.5], [5.56, 4.72, 24.43], [2.29, 2.18, 23.98], [5.07, 0.01, 24.32], [0.69, 14.23, 22.9], [2.78, 5.0, 25.09], [2.89, 11.83, 6.86], [5.78, 9.56, 6.85], [2.89, 7.13, 6.92], [2.88, 9.1, 6.93], [5.78, 12.29, 6.93], [5.78, 11.87, 9.79], [2.89, 9.53, 9.79], [5.78, 7.13, 9.72], [5.77, 9.1, 9.71], [2.89, 12.29, 9.72], [2.89, 11.88, 12.66], [5.78, 9.52, 12.66], [2.89, 7.13, 12.66], [2.89, 9.12, 12.66], [0.0, 12.28, 12.66], [5.78, 11.88, 15.55], [2.89, 9.52, 15.55], [0.0, 7.13, 15.55], [5.78, 9.12, 15.55], [2.89, 12.28, 15.55], [2.89, 11.88, 18.44], [0.0, 9.52, 18.44], [2.89, 7.13, 18.44], [2.89, 9.12, 18.44], [0.0, 12.28, 18.44], [5.75, 12.04, 21.32], [2.88, 9.55, 21.31], [0.0, 7.12, 21.49], [5.77, 9.09, 21.49], [2.9, 12.24, 21.23], [2.32, 12.08, 24.02], [5.56, 9.49, 24.46], [3.01, 7.06, 24.92], [2.81, 9.17, 25.06], [3.16, 0.08, 25.2], [2.86, 11.92, 46.91], [4.02, 7.94, 46.07], [5.7, 12.28, 45.95], [3.79, 9.36, 45.05], [0.97, 10.01, 44.55], [0.51, 11.68, 44.42], [2.44, 9.31, 43.93], [1.96, 12.39, 43.74], [4.88, 11.86, 43.38], [3.01, 9.88, 42.39], [4.42, 10.85, 42.03], [0.04, 9.87, 41.66], [3.92, 11.88, 40.7], [1.07, 12.39, 40.34], [0.56, 9.29, 40.1], [2.52, 11.67, 39.67], [1.99, 10.02, 39.43], [4.95, 9.49, 39.06], [3.02, 12.25, 38.1], [4.42, 8.48, 37.74], [0.05, 12.26, 37.37], [3.92, 9.5, 36.41], [1.07, 10.01, 36.05], [0.56, 11.66, 35.81], [2.52, 9.29, 35.38], [1.99, 12.4, 35.13], [4.95, 11.87, 34.77], [3.02, 9.88, 33.81], [4.42, 10.86, 33.44], [0.05, 9.88, 33.08], [3.92, 11.88, 32.12], [1.07, 12.39, 31.76], [0.56, 9.29, 31.52], [2.52, 11.67, 31.1], [2.01, 10.02, 30.88], [4.99, 9.52, 30.41], [3.02, 12.28, 29.56], [4.35, 8.52, 29.14], [5.72, 12.15, 28.6], [3.85, 9.56, 27.8], [0.92, 10.0, 27.14], [0.55, 11.76, 27.01], [2.44, 9.23, 26.83], [2.25, 12.26, 26.83], [5.47, 12.0, 25.56], [2.86, 2.41, 46.91], [4.02, 12.7, 46.07], [5.7, 2.78, 45.95], [3.79, 14.11, 45.05], [0.97, 0.5, 44.55], [0.51, 2.17, 44.42], [2.44, 14.06, 43.93], [1.96, 2.88, 43.74], [4.88, 2.35, 43.38], [3.01, 0.37, 42.39], [4.42, 1.35, 42.03], [0.04, 0.37, 41.66], [3.92, 2.37, 40.7], [1.07, 2.88, 40.34], [0.56, 14.04, 40.1], [2.52, 2.16, 39.67], [1.99, 0.52, 39.43], [4.95, 14.24, 39.06], [3.02, 2.74, 38.1], [4.42, 13.23, 37.74], [0.05, 2.75, 37.37], [3.92, 14.25, 36.41], [1.07, 0.51, 36.05], [0.56, 2.16, 35.81], [2.52, 14.05, 35.38], [1.99, 2.89, 35.13], [4.95, 2.36, 34.77], [3.02, 0.37, 33.81], [4.42, 1.35, 33.44], [0.05, 0.37, 33.08], [3.92, 2.37, 32.12], [1.07, 2.88, 31.76], [0.56, 14.04, 31.52], [2.52, 2.17, 31.09], [2.01, 0.51, 30.88], [4.99, 14.22, 30.44], [3.0, 2.8, 29.54], [4.44, 13.21, 29.14], [5.69, 2.59, 28.52], [3.94, 0.08, 27.91], [1.08, 0.38, 27.21], [0.52, 2.05, 26.97], [2.65, 13.98, 26.8], [2.15, 2.78, 26.7], [5.43, 2.3, 25.52], [2.86, 7.17, 46.91], [4.02, 3.19, 46.07], [5.7, 7.53, 45.95], [3.79, 4.6, 45.05], [0.97, 5.25, 44.55], [0.51, 6.92, 44.42], [2.44, 4.55, 43.93], [1.96, 7.63, 43.74], [4.88, 7.1, 43.38], [3.01, 5.12, 42.39], [4.42, 6.1, 42.03], [0.04, 5.12, 41.66], [3.92, 7.12, 40.7], [1.07, 7.64, 40.34], [0.56, 4.53, 40.1], [2.52, 6.91, 39.67], [1.99, 5.27, 39.43], [4.95, 4.73, 39.06], [3.02, 7.5, 38.1], [4.42, 3.73, 37.74], [0.05, 7.5, 37.37], [3.92, 4.75, 36.41], [1.07, 5.26, 36.05], [0.56, 6.91, 35.81], [2.52, 4.54, 35.38], [1.99, 7.65, 35.13], [4.95, 7.11, 34.77], [3.02, 5.12, 33.81], [4.42, 6.1, 33.44], [0.05, 5.12, 33.08], [3.92, 7.12, 32.12], [1.07, 7.64, 31.76], [0.56, 4.53, 31.52], [2.51, 6.92, 31.11], [2.02, 5.26, 30.89], [5.03, 4.69, 30.36], [2.94, 7.61, 29.59], [4.44, 3.68, 29.06], [5.59, 7.37, 28.71], [3.88, 4.78, 27.78], [0.93, 5.14, 27.31], [0.42, 6.83, 27.18], [2.47, 4.48, 26.79], [2.06, 7.52, 27.07], [5.33, 7.12, 25.73]], "relaxed_positions_A": [[5.78, 4.7, 6.86], [2.89, 2.43, 6.85], [5.78, 14.26, 6.92], [5.77, 1.97, 6.93], [2.89, 5.16, 6.93], [2.89, 4.74, 9.79], [5.78, 2.4, 9.79], [2.89, 0.0, 9.72], [2.88, 1.97, 9.71], [5.78, 5.16, 9.72], [0.0, 4.74, 12.66], [2.89, 2.39, 12.66], [0.0, 0.0, 12.66], [5.78, 1.98, 12.66], [2.89, 5.15, 12.66], [2.89, 4.74, 15.55], [0.0, 2.39, 15.55], [2.89, 0.0, 15.55], [2.89, 1.98, 15.55], [0.0, 5.15, 15.55], [0.0, 4.74, 18.44], [2.89, 2.39, 18.44], [0.0, 0.0, 18.44], [5.78, 1.98, 18.44], [2.89, 5.15, 18.44], [2.88, 4.68, 21.27], [5.74, 2.18, 21.31], [2.87, 14.24, 21.25], [2.9, 1.97, 21.22], [5.77, 5.14, 21.51], [5.56, 4.71, 24.42], [2.28, 2.18, 23.96], [5.04, 0.0, 24.28], [0.69, 14.23, 22.9], [2.78, 5.0, 25.09], [2.89, 11.83, 6.86], [5.78, 9.56, 6.85], [2.89, 7.13, 6.92], [2.88, 9.1, 6.93], [5.78, 12.29, 6.93], [5.78, 11.87, 9.79], [2.89, 9.53, 9.79], [5.78, 7.13, 9.72], [5.77, 9.1, 9.71], [2.89, 12.29, 9.72], [2.89, 11.88, 12.66], [5.78, 9.52, 12.66], [2.89, 7.13, 12.66], [2.89, 9.12, 12.66], [0.0, 12.28, 12.66], [5.78, 11.88, 15.55], [2.89, 9.52, 15.55], [0.0, 7.13, 15.55], [5.78, 9.12, 15.55], [2.89, 12.28, 15.55], [2.89, 11.88, 18.44], [0.0, 9.52, 18.44], [2.89, 7.13, 18.44], [2.89, 9.12, 18.44], [0.0, 12.28, 18.44], [5.75, 12.04, 21.31], [2.88, 9.55, 21.29], [-0.01, 7.11, 21.51], [5.77, 9.08, 21.5], [2.9, 12.25, 21.24], [2.31, 12.07, 24.0], [5.55, 9.51, 24.45], [3.02, 7.05, 24.95], [2.81, 9.16, 25.06], [3.16, 0.08, 25.17], [2.86, 11.92, 46.89], [4.02, 7.94, 46.05], [5.71, 12.29, 45.93], [3.79, 9.36, 45.03], [0.97, 10.01, 44.53], [0.51, 11.68, 44.4], [2.44, 9.31, 43.91], [1.96, 12.39, 43.72], [4.88, 11.86, 43.36], [3.01, 9.88, 42.37], [4.42, 10.85, 42.01], [0.04, 9.88, 41.64], [3.92, 11.88, 40.68], [1.07, 12.39, 40.32], [0.56, 9.29, 40.08], [2.52, 11.67, 39.65], [1.99, 10.02, 39.4], [4.95, 9.49, 39.04], [3.02, 12.25, 38.08], [4.42, 8.48, 37.71], [0.05, 12.26, 37.35], [3.92, 9.5, 36.39], [1.07, 10.01, 36.03], [0.56, 11.66, 35.79], [2.52, 9.29, 35.35], [1.99, 12.4, 35.11], [4.95, 11.87, 34.74], [3.02, 9.88, 33.79], [4.42, 10.86, 33.42], [0.05, 9.88, 33.06], [3.92, 11.88, 32.1], [1.07, 12.39, 31.74], [0.56, 9.29, 31.5], [2.52, 11.67, 31.07], [2.02, 10.02, 30.86], [4.99, 9.53, 30.41], [3.03, 12.28, 29.53], [4.35, 8.53, 29.13], [5.74, 12.15, 28.62], [3.85, 9.57, 27.79], [0.92, 10.01, 27.14], [0.55, 11.77, 27.01], [2.44, 9.24, 26.83], [2.26, 12.26, 26.82], [5.45, 12.02, 25.57], [2.86, 2.42, 46.89], [4.02, 12.7, 46.05], [5.71, 2.78, 45.93], [3.79, 14.11, 45.03], [0.97, 0.5, 44.53], [0.51, 2.17, 44.4], [2.44, 14.06, 43.91], [1.96, 2.88, 43.72], [4.88, 2.35, 43.36], [3.01, 0.37, 42.37], [4.42, 1.35, 42.01], [0.04, 0.37, 41.64], [3.92, 2.37, 40.68], [1.07, 2.88, 40.32], [0.56, 14.04, 40.08], [2.52, 2.16, 39.65], [1.99, 0.52, 39.4], [4.95, 14.24, 39.04], [3.02, 2.74, 38.08], [4.42, 13.23, 37.71], [0.05, 2.75, 37.35], [3.92, 14.25, 36.39], [1.07, 0.51, 36.03], [0.56, 2.16, 35.79], [2.52, 14.05, 35.35], [1.99, 2.89, 35.11], [4.95, 2.36, 34.74], [3.02, 0.37, 33.79], [4.42, 1.35, 33.42], [0.05, 0.37, 33.06], [3.92, 2.37, 32.1], [1.07, 2.88, 31.74], [0.56, 14.04, 31.5], [2.52, 2.17, 31.06], [2.02, 0.51, 30.86], [4.98, 14.23, 30.43], [3.01, 2.8, 29.52], [4.45, 13.21, 29.12], [5.7, 2.59, 28.53], [3.96, 0.08, 27.89], [1.09, 0.38, 27.22], [0.53, 2.04, 26.97], [2.66, 13.98, 26.78], [2.16, 2.78, 26.7], [5.42, 2.28, 25.54], [2.86, 7.17, 46.89], [4.02, 3.19, 46.05], [5.71, 7.53, 45.93], [3.79, 4.6, 45.03], [0.97, 5.25, 44.53], [0.51, 6.92, 44.4], [2.44, 4.55, 43.91], [1.96, 7.63, 43.72], [4.88, 7.1, 43.36], [3.01, 5.12, 42.37], [4.42, 6.1, 42.01], [0.04, 5.12, 41.64], [3.92, 7.12, 40.68], [1.07, 7.64, 40.32], [0.56, 4.53, 40.08], [2.52, 6.91, 39.65], [1.99, 5.27, 39.4], [4.95, 4.73, 39.04], [3.02, 7.5, 38.08], [4.42, 3.73, 37.71], [0.05, 7.5, 37.35], [3.92, 4.75, 36.39], [1.07, 5.26, 36.03], [0.56, 6.91, 35.79], [2.52, 4.54, 35.35], [1.99, 7.65, 35.11], [4.95, 7.11, 34.74], [3.02, 5.12, 33.79], [4.42, 6.1, 33.42], [0.05, 5.12, 33.06], [3.92, 7.12, 32.1], [1.07, 7.64, 31.74], [0.56, 4.53, 31.5], [2.51, 6.91, 31.09], [2.02, 5.26, 30.87], [5.03, 4.69, 30.35], [2.94, 7.62, 29.57], [4.45, 3.68, 29.04], [5.59, 7.37, 28.72], [3.89, 4.78, 27.76], [0.93, 5.14, 27.32], [0.42, 6.83, 27.19], [2.47, 4.48, 26.79], [2.06, 7.53, 27.07], [5.33, 7.12, 25.74]], "largest_force_eV_per_A": 0.071}, "notes_on_the_results": {"warnings": ["The slab of GeO₂ carries a field, by which its levels are put 0.12 eV higher at the interface than in its middle. The values are less sure for that.", "The joined cell has rearranged, moving an atom of O in Rb₂HgO₂ by 3.5 Å, and another search could end elsewhere.", "Alone, the slab of GeO₂ has rearranged, moving an atom of Ge by 2.5 Å. Its bare levels are that slab's, and the work is measured against it.", "The joined cell is the search's own, and wasn't started again from the lower bare film, so it may not be the lowest. A lower one would have a higher work, and could have another line-up and dipole.", "The comparison with measurements had each search's own bare slabs and joined cell, so it doesn't test a work that is found this way."]}, "run_times": ["structure search with the learned potential PET-MAD and D3 (205 atoms): 686 s on 16 vCPUs (Intel Xeon).", "r²SCAN+rVV10 potentials and edges of a bulk crystal in our DFT code, 2 runs (5 to 9 atoms): 4 to 5 s each on 16 vCPUs (AMD EPYC).", "HSE06 band edges of a bulk crystal in our DFT code, 2 runs (5 to 9 atoms): 8 to 9 s each on 16 vCPUs (AMD EPYC).", "r²SCAN+rVV10 relaxation of a slab in our DFT code, 5 runs (70 to 205 atoms): 52 to 2,487 s each on 16 vCPUs (AMD EPYC, Intel Xeon).", "r²SCAN+rVV10 single point of a slab in our DFT code, 5 runs (70 to 205 atoms): 52 to 334 s each on 16 vCPUs (AMD EPYC, Intel Xeon).", "r²SCAN+rVV10 relaxation of the film that starts from the table's slab in our DFT code (135 atoms): 1,538 s on 16 vCPUs (Intel Xeon).", "r²SCAN+rVV10 single point of the film that starts from the table's slab in our DFT code (135 atoms): 83 s on 16 vCPUs (Intel Xeon).", "HSE06 band edges of Rb₂HgO₂, at listed points and over the zone, in our DFT code (5 atoms): 11 s on 16 vCPUs (Intel Xeon).", "HSE06 band edges of GeO₂, at listed points and over the zone, in our DFT code (9 atoms): 12 s on 16 vCPUs (Intel Xeon)."]}